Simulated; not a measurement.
{"formula": "V10Si6C", "space_group": "P-31m", "property": "Bader charges", "method": {"name": "r²SCAN, with Bader's analysis of the density", "program": "our DFT code", "known_error": "In our tests on over 100 crystals, our DFT code's and VASP's mean charges of an element differed by 0.01 e in the median, and by about 0.3 e at most, in perchlorates, where our DFT code's match a calculation with all the electrons."}, "notes": ["Sites are numbered by element in the order of the structure's list, and are given only where an element's atoms differ by 0.05 e or more.", "A Bader charge is not an oxidation state: in a salt it's usually smaller, and in an alloy it also counts how the atoms share the space.", "Our own script averages the atoms' charges, and gives any maximum of the density on a bond between two like atoms of a non-metal or metalloid to those atoms.", "Electrons between the atoms, as in an electride, count as an atom's unless the density has a maximum there."], "caution": "The crystal's structure or ground state is in some doubt; see the notes after the results.", "structure": {"cell": {"a": 7.1, "c": 4.791}, "sites": [["V", "2c", "1/3", "2/3", 0], ["V", "2d", "1/3", "2/3", 0.5], ["V", "6k", 0.2377, 0, 0.2456], ["Si", "6k", 0.4016, 0, 0.7428], ["C", "1a", 0, 0, 0]], "relaxed_in": "r²SCAN", "starting_structure": "a guess, made by putting other elements into another crystal's structure, and relaxing or resizing it with learned potentials"}, "values": {"mean_charges_e": {"V": 0.93, "Si": -1.25, "C": -1.76}, "charges_of_unlike_sites_e": {"V1": 0.8, "V2": 0.75, "V3": 1.03}, "mean_basin_volumes_Å3": {"V": 10.0, "Si": 16.4, "C": 10.8}}, "ground_state": {"method": "r²SCAN", "program": "our DFT code", "energy_above_hull_meV_per_atom": 0, "magnetic_order": "ferromagnetic", "kind_of_order_is_decided_in_this_method": false}, "notes_on_the_results": {"notes": ["The remaining notes are on the crystal's structure and ground state.", "The magnetic order is undecided, since the lowest states are too close to rank with confidence. DFT often gives a metal weak moments that the real one lacks, so this one's may not be real."]}, "run_times": {"this_property": ["Our DFT code, r²SCAN single point with Bader charges (17 atoms, 539 k-points, spin-polarised): 64 s on 16 vCPUs (AMD EPYC)."]}}